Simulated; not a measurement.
{"formula": "TiAt2Br", "space_group": "Amm2", "property": "orbital make-up of the electronic states", "method": {"name": "r²SCAN+rVV10, with Löwdin's projections of the states", "program": "our DFT code", "known_error": "In our tests on 61 crystals, our DFT code and VASP agreed within 0.05 eV on a centre and 1 point on a share nine times in ten, but another choice of orbitals often changes a share by 10 to 60% of itself, and typically moves a centre by 0.1 eV, or by 0.3 for an early metal's d and 0.7 for a metal's p."}, "notes": ["Our DFT code projects the states on free atoms' orbitals, made orthogonal by Löwdin's method, and our own script averages over energy, so counts and shares are approximate.", "A shell's centre is the mean energy of the middle 80% of its filled states, over all its element's atoms, and its marks are the means around their 10% and 90% points. Its count includes its share of the bonds, so a formally empty shell has one too.", "Energies are from the valence-band top, and states are counted down to −17 eV. A shell may have gaps between its marks, so its centre is a mean and needn't be a level. Weight in a distant band can pull a mark far out, and the centre too.", "The shares of the highest filled and the lowest empty state are means over any states that are degenerate with them. Those within 0.3 eV can differ, since a flatter band nearby can outweigh that state.", "The rest of the states lies in shells that aren't named, such as most elements' outer s, or in no orbital, as between the atoms. Most metals' empty p shells aren't projected on, so their neighbours' counts and shares take in part of that weight.", "These states are calculated without spin–orbit coupling, which would split At 6p and Br 4p.", "The remaining notes are on the crystal's structure and ground state.", "Nearly all the compounds of At from which the hull is built are copies of like elements' compounds, so a missing competing phase is likelier than usual.", "Spin–orbit coupling, left out unless a result names it, is strong in At. In our r²SCAN tests it raised four astatides' formation energies by 0.2 eV per At atom, lowered KAtF₄'s by as much, and narrowed the astatides' gaps by up to 0.9 eV."], "caution": "The crystal's structure or ground state is in some doubt; see the notes after the results.", "structure": {"cell": {"a": 6.387, "b": 12.259, "c": 7.268}, "sites": [["Ti", "4c", 0.2828, 0, 0], ["At", "2a", 0, 0, 0.3204], ["At", "2b", 0.5, 0, 0.6623], ["At", "4d", 0, 0.1652, 0.8516], ["Br", "4e", 0.5, 0.149, 0.1496]], "relaxed_in": "r²SCAN+rVV10", "starting_structure": "a guess, made by putting other elements into another crystal's structure, with its cell estimated from like compounds, by learned potentials and a fit to DFT's volumes"}, "values": {"filled_shells": {"Ti 3d": {"electrons_per_atom": 2.7, "centre_eV": -2.45, "lower_mark_eV": -5.7, "upper_mark_eV": -0.2}, "At 6p": {"electrons_per_atom": 5.2, "centre_eV": -2.69, "lower_mark_eV": -4.5, "upper_mark_eV": -1.2}, "Br 4p": {"electrons_per_atom": 5.3, "centre_eV": -4.26, "lower_mark_eV": -5.3, "upper_mark_eV": -2.5}}, "shares_within_0.3_eV_of_the_valence_band_top_percent": {"Ti 3d": 81, "At 6p": 12, "Br 4p": 5, "the rest": 2}, "shares_within_0.3_eV_of_the_conduction_band_bottom_percent": {"Ti 3d": 84, "At 6p": 8, "Br 4p": 7, "the rest": 2}, "shares_of_the_highest_filled_state_percent": {"Ti 3d": 81, "At 6p": 12, "Br 4p": 5, "the rest": 2}, "shares_of_the_lowest_empty_state_percent": {"Ti 3d": 82, "At 6p": 10, "Br 4p": 4, "the rest": 4}}, "ground_state": {"method": "r²SCAN+rVV10", "program": "our DFT code", "energy_above_hull_meV_per_atom": 23, "magnetic_order": "none"}, "notes_on_the_results": {"notes": ["The remaining notes are on the crystal's structure and ground state.", "In r²SCAN+rVV10, a gap as narrow as this crystal's is often half the real one, or less."]}, "run_times": {"this_property": ["Our DFT code, r²SCAN+rVV10 single point with density of states (8 atoms, 5×5×5 k-mesh, 9×9×9 k-mesh for the density of states): 49 s on 16 vCPUs (Intel Xeon)."]}}